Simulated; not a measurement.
{"property": "wetting of a surface by a metal: the energies of its first pseudomorphic layers", "metal": "Pd", "substrate": "Ir(110)", "series": ["Whole layers on Ir(110), by the metal", "Whole layers of Pd, by the substrate"], "slab": "The slab was cut from the bulk crystal, and its lowest 3 atoms are held. Its cell has 11 atoms.", "method": "Plane-wave PAW DFT, with a dipole correction, a 18×13 k-mesh shifted off Γ and 0.15 eV of Gaussian smearing, from which the energies are extrapolated to none. r²SCAN+rVV10 (cutoff 570 eV) chose the structures. PBEsol (420 eV), rev-vdW-DF2 (420 eV) and RPBE (420 eV) relaxed those again wherever they give a value, with no wider search. Each of these has its own lattice constant. In the DFT code each final energy had a search for lower electronic states with collinear spins, which doesn't try every magnetic order. There is no spin–orbit, zero-point or thermal term, and no vibrations were calculated. The free atom is in each method's lowest state, which needn't be the real atom's.", "search": "Each layer has one atom in the face's smallest cell. It was relaxed from each deep hollow of the best stack so far. The stacks of two and three were also built whole on the clean slab, with each layer in either of its two deepest places, and relaxed. Each method then relaxed the best again from a shifted start with no symmetry, while the other places may be saddles. The buried layer began as the first, with its atom and the substrate's top one swapped. The face's smallest cell allows nothing with a longer period, such as a slightly denser or looser layer, a dislocation, a ripple, or an alloy or antiferromagnetic order within a layer, any of which could lie lower. The clean face is unreconstructed too, which favours wetting where the real one reconstructs.", "definitions": "A layer's energy is the best stack's with it less the best without it, for each atom, over the unstrained bulk metal. If the first is negative, a whole layer is lower than large islands on this bare surface, so the metal wets it in equilibrium. If it's positive, this pseudomorphic layer alone doesn't wet.", "known_errors": "This method missed our own mark against measurements. In r²SCAN+rVV10 the first layer's sign gave the observed growth in 29 of 35 pairs, and wrongly said 'wets' in 1 and 'does not wet' in 5, while guessing that metals alone are wetted gets 29. Most of the latter misses are cobalt's. Real growth needn't be in equilibrium, and no nitride or carbide was among those pairs. On twelve of their own faces, metals' layers, which should be zero, were within 0.04 eV of it (about 1% of their cohesive energies). The smallest cell can hold a layer that isn't stable. ", "doubts": ["Bulk Pd is magnetic in r²SCAN+rVV10 and RPBE, which the real metal isn't."], "layers'_energies_over_the_bulk_metal_eV": {"layer 1": {"r²SCAN+rVV10": -0.63, "PBEsol": -0.66, "rev-vdW-DF2": -0.63, "RPBE": -0.61}, "layer 2": {"r²SCAN+rVV10": -0.17, "PBEsol": -0.16, "rev-vdW-DF2": -0.16, "RPBE": -0.14}, "layer 3": {"r²SCAN+rVV10": 0.09, "PBEsol": 0.09, "rev-vdW-DF2": 0.08, "RPBE": 0.08}}, "agreement_on_the_sign": {"layer 1": "all 4 methods agree", "layer 2": "all 4 methods agree", "layer 3": "all 4 methods agree"}, "first_layer's_change_of_the_surface_energy_J_per_m2": {"r²SCAN+rVV10": -0.98, "PBEsol": -1.02, "rev-vdW-DF2": -0.95, "RPBE": -0.92}, "first_layer's_binding_against_free_atoms_eV": {"r²SCAN+rVV10": 5.07, "PBEsol": 5.1, "rev-vdW-DF2": 4.65, "RPBE": 3.71}, "first_layer_buried_under_the_substrate's_top_layer_over_lying_on_it_eV": {"r²SCAN+rVV10": 1.12, "PBEsol": 1.09, "rev-vdW-DF2": 1.05, "RPBE": 1.09}, "free_atom's_unpaired_electrons": {"r²SCAN+rVV10": 0.0, "PBEsol": 0.0, "rev-vdW-DF2": 0.0, "RPBE": 0.0}, "bulk_metal_cohesive_energy_eV": {"r²SCAN+rVV10": 4.44, "PBEsol": 4.44, "rev-vdW-DF2": 4.02, "RPBE": 3.09}, "in_r²SCAN+rVV10": {"surface_cell_ang": [[2.711, 0.0], [0.0, 3.834]], "bulk_metal": "fcc, with a = 3.890 Å", "principal_strains_of_the_layers_percent": {"against its own fcc (110)": [-1.5, -1.5]}, "clean_slab": {"work_function_eV": 4.93}, "with 1 layer": {"neighbours_beneath_from_the_first_layer_up": ["1 Ir at 2.69 Å and 4 Ir at 2.72 Å, and straight above Ir at a depth of 2.69 Å"], "bader_charges_from_the_first_layer_up_e": [-0.02], "Hirshfeld_moments_from_the_first_layer_up_muB": [0.02], "top_layer's_d_band_centre_within_-10_to_8_eV_of_the_Fermi_level_eV": -2.27, "work_function_eV": 4.8, "atoms_ang": ["Ir 0.000 0.000 2.000", "Ir 1.356 1.917 3.356", "Ir 0.000 0.000 4.711", "Ir 1.356 1.917 6.074", "Ir 0.000 0.000 7.400", "Ir 1.356 1.917 8.770", "Ir 0.000 0.000 10.127", "Ir 1.356 1.917 11.482", "Ir 0.000 0.000 12.817", "Ir 1.356 1.917 14.185", "Ir 0.000 0.000 15.491", "Pd 1.356 1.917 16.873"]}, "with 2 layers": {"neighbours_beneath_from_the_first_layer_up": ["1 Ir at 2.73 Å and 4 Ir at 2.74 Å, and straight above Ir at a depth of 2.73 Å", "4 Pd at 2.69 Å and 1 Ir at 2.73 Å, and straight above Ir at a depth of 2.73 Å"], "bader_charges_from_the_first_layer_up_e": [0.01, -0.05], "Hirshfeld_moments_from_the_first_layer_up_muB": [0.0, 0.0], "top_layer's_d_band_centre_within_-10_to_8_eV_of_the_Fermi_level_eV": -1.9, "work_function_eV": 4.68, "atoms_ang": ["Ir 0.000 0.000 2.000", "Ir 1.356 1.917 3.356", "Ir 0.000 0.000 4.711", "Ir 1.355 1.917 6.075", "Ir 0.000 0.000 7.390", "Ir 1.355 1.917 8.776", "Ir -0.001 0.000 10.121", "Ir 1.355 1.917 11.468", "Ir -0.001 0.000 12.848", "Ir 1.354 1.917 14.171", "Ir -0.001 0.000 15.503", "Pd 1.354 1.917 16.906", "Pd 2.710 3.834 18.228"]}, "with 3 layers": {"neighbours_beneath_from_the_first_layer_up": ["1 Ir at 2.71 Å and 4 Ir at 2.74 Å, and straight above Ir at a depth of 2.71 Å", "4 Pd at 2.74 Å and 1 Ir at 2.82 Å, and straight above Ir at a depth of 2.82 Å", "4 Pd at 2.70 Å and 1 Pd at 2.75 Å, and straight above Pd at a depth of 2.75 Å"], "bader_charges_from_the_first_layer_up_e": [0.03, -0.02, -0.03], "Hirshfeld_moments_from_the_first_layer_up_muB": [0.01, 0.01, 0.01], "top_layer's_d_band_centre_within_-10_to_8_eV_of_the_Fermi_level_eV": -1.71, "work_function_eV": 4.83, "atoms_ang": ["Ir 0.000 0.000 2.000", "Ir 1.356 1.917 3.356", "Ir 0.000 0.000 4.711", "Ir 1.355 1.917 6.078", "Ir -0.001 0.000 7.391", "Ir 1.354 1.917 8.774", "Ir -0.002 0.000 10.131", "Ir 1.352 1.917 11.467", "Ir -0.004 0.000 12.839", "Ir 1.351 1.917 14.190", "Ir -0.005 0.000 15.491", "Pd 1.349 1.917 16.897", "Pd 2.702 3.834 18.308", "Pd 4.056 5.751 19.645"]}, "with the buried layer": {"top_atoms_ang": ["Ir 0.000 0.000 12.817", "Ir 1.356 1.917 14.181", "Pd 0.000 0.000 15.605", "Ir 1.356 1.917 16.784"]}}, "run_times": ["r²SCAN+rVV10 relaxation of a bulk metal in the DFT code, 2 runs (1 atoms): 12 s each on 8 vCPUs (AMD EPYC).", "r²SCAN+rVV10 relaxation of a clean slab (11 atoms): 221 s on 16 vCPUs (AMD EPYC).", "r²SCAN+rVV10 relaxation of whole layers, with the search for lower states, in the DFT code, 16 runs (12 to 14 atoms): 386 to 959 s each on 8 vCPUs (AMD EPYC, AMD EPYC 9755, Intel Xeon).", "r²SCAN+rVV10 relaxation of whole layers from a shifted start, with no symmetry, in the DFT code, 4 runs (12 to 14 atoms): 212 to 635 s each on 8 vCPUs (AMD EPYC).", "PBEsol relaxation of a bulk metal in the DFT code, 2 runs (1 atoms): 7 to 8 s each on 8 vCPUs (AMD EPYC).", "PBEsol relaxation of a clean slab (11 atoms): 13 s on 16 vCPUs (AMD EPYC).", "PBEsol relaxation of whole layers, with the search for lower states, in the DFT code, 4 runs (12 to 14 atoms): 90 to 218 s each on 8 vCPUs (AMD EPYC).", "PBEsol relaxation of whole layers from a shifted start, with no symmetry, in the DFT code, 4 runs (12 to 14 atoms): 70 to 125 s each on 8 vCPUs (AMD EPYC).", "rev-vdW-DF2 relaxation of a bulk metal in the DFT code, 2 runs (1 atoms): 7 to 9 s each on 8 vCPUs (AMD EPYC).", "rev-vdW-DF2 relaxation of a clean slab (11 atoms): 15 s on 16 vCPUs (AMD EPYC).", "rev-vdW-DF2 relaxation of whole layers, with the search for lower states, in the DFT code, 4 runs (12 to 14 atoms): 100 to 223 s each on 8 vCPUs (AMD EPYC, Intel Xeon).", "rev-vdW-DF2 relaxation of whole layers from a shifted start, with no symmetry, in the DFT code, 4 runs (12 to 14 atoms): 66 to 103 s each on 8 vCPUs (AMD EPYC).", "RPBE relaxation of a bulk metal in the DFT code, 2 runs (1 atoms): 9 to 12 s each on 8 vCPUs (AMD EPYC).", "RPBE relaxation of a clean slab (11 atoms): 15 s on 16 vCPUs (AMD EPYC).", "RPBE relaxation of whole layers, with the search for lower states, in the DFT code, 4 runs (12 to 14 atoms): 148 to 215 s each on 8 vCPUs (AMD EPYC).", "RPBE relaxation of whole layers from a shifted start, with no symmetry, in the DFT code, 4 runs (12 to 14 atoms): 63 to 105 s each on 8 vCPUs (AMD EPYC).", "r²SCAN+rVV10 single point of a clean slab, with the search for lower states, in the DFT code (11 atoms): 200 s on 16 vCPUs (AMD EPYC).", "r²SCAN+rVV10 states of a free atom in the DFT code (1 atoms): 141 s on 8 vCPUs (AMD EPYC).", "PBEsol single point of a clean slab, with the search for lower states, in the DFT code (11 atoms): 48 s on 16 vCPUs (AMD EPYC).", "PBEsol states of a free atom in the DFT code (1 atoms): 14 s on 8 vCPUs (AMD EPYC).", "rev-vdW-DF2 single point of a clean slab, with the search for lower states, in the DFT code (11 atoms): 61 s on 16 vCPUs (AMD EPYC).", "rev-vdW-DF2 states of a free atom in the DFT code (1 atoms): 28 s on 8 vCPUs (AMD EPYC).", "RPBE single point of a clean slab, with the search for lower states, in the DFT code (11 atoms): 53 s on 16 vCPUs (AMD EPYC).", "RPBE states of a free atom in the DFT code (1 atoms): 18 s on 8 vCPUs (AMD EPYC)."]}